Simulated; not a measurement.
{"material": "P-6m2 LiPd(0001) on P2₁/c Ag₂SiS₃(001)", "family": "metals on semiconductors and insulators", "design": {"substrate": "Ag2SiS3", "film": "LiPd", "fit": 1}, "method": "One abrupt interface between two stoichiometric slabs in vacuum, at 0 K, with the film strained to the substrate. Indices are on the axes of each space group's standard setting. Each crystal was relaxed beforehand in r²SCAN+rVV10 in VASP. The learned potential PET-MAD ranked its faces and endings, and with D3 chose the arrangement, and but for magnetic metals and some other magnets set the film's thinning and inner displacements and each slab's far face, which DFT holds as they are. r²SCAN+rVV10 in our DFT code (PAW, 480 eV, dipole correction) relaxed up to 6 Å on each side of the interface, and the same atoms of each slab alone, for up to three pairs of endings. The values are those of the pair with the highest work of separation less the cost of its two cuts, which is the potential's less what the bare slabs gain in DFT. Band edges are those of the unstrained bulk crystals in HSE06, plus any spin–orbit shift from r²SCAN in VASP, lined up by the atoms' potentials in each slab's middle, and followed to the interface along any field there.", "check_against_measurements": {"summary": "The barriers were compared with published measurements on 249 pairs, whatever face was measured and with a pair's two barriers related by its measured gap, and were 0.45 eV off for electrons and 0.53 for holes (root mean square), with the largest misses on wide gaps. Their differences between two substrates under one metal beat predicting none, though for electrons only narrowly without the gaps of over 5 eV, but those between two metals on one substrate didn't: they were 0.44 eV off against 0.38, though 70% of those measured at 0.2 eV or more had the right sign. The works were compared with those of 62 pairs, mostly from liquid drops on ceramics or glass and then raised by 28% (the median by which the solid metals' calculated surface energies exceed their liquids' measured surface tensions), and were 0.76 J/m² too high on average, most of all on nitrides, SiC and diamond, and their differences were worse than predicting none (1.04 against 0.54 J/m²). The dipole is unchecked. Where two metals' barriers were calculated to differ by 0.65 eV or more, the measured difference was typically a third of that, so a ranking of metals is the calculation's, and may not hold in real contacts. The 25 electron barriers that were calculated at 0.6 eV or less, with 1.5 eV or more for holes, were 0.5 eV too low on average. About a fifth of the library was added after this comparison: most of its magnets, ordered alloys and semimetals, every crystal of over 24 atoms, and those with Pr, Nd or a noble gas. Eleven electron barriers with those metals, seven of them Cr's, were then 0.77 eV off, or 0.43 without Cr on BN, which was 2.2 eV too low. Three more were stopped unfinished.", "properties": {"electron barrier": {"bar": "missed, with an error in a change of substrate of 0.63 eV, against a bar of 0.40 and 1.31 for predicting no change", "least_change_taken_as_resolved": "0.65 eV"}, "hole barrier": {"bar": "missed, with an error in a change of substrate of 0.80 eV, against a bar of 0.40 and 1.71 for predicting no change", "least_change_taken_as_resolved": "0.8 eV"}}, "failed": {"a barrier's change between two metals on one substrate": "an error of 0.44 eV, against a bar of 0.40 and 0.38 for predicting no change", "work of separation": "an error in a change of 1.04 J/m², against a bar of 0.45 and 0.54 for predicting no change"}}, "known_limit": "Against measurements of liquid metals on crystals with a gap, this method's works of separation did worse than predicting no change. They are those of ideal, clean faces, and can be many times the measured ones, above all on diamond, SiC and nitrides.", "warnings": ["Nothing tests how far the two crystals would react in time, or whether this interface could be grown. Other faces, endings or oxygen contents can give very different values."], "caution": "Some of these results are doubtful; see the notes after them.", "substrate": {"formula": "Ag2SiS3", "space_group": "P2_1/c", "lattice_lengths_A": [6.587, 6.612, 13.043], "face": "(001)", "cells_in_the_ending": 1, "outer_planes_before_relaxing": "Ag, S₂ at 1.1 Å, Ag at 1.6 Å, Si₂S at 2.8 Å (the cut goes through a plane of Ag₂, and leaves it partly filled, with Ag)", "on_the_relaxed_bare_face": "each element's outermost atom lies at a depth of 0.0 Å for Ag, 0.2 Å for S and 2.0 Å for Si", "hse06_gap_eV": 2.51, "r2scan_rvv10_gap_without_spin_orbit_coupling_eV": 1.82, "spin_orbit_coupling_included": true, "bare_ionisation_energy_eV": 6.14, "bare_electron_affinity_eV": 3.63}, "film": {"formula": "LiPd", "space_group": "P-6m2", "lattice_lengths_A": [2.76, 2.76, 4.127], "face": "(0001)", "cells_in_the_ending": 1, "outer_planes_before_relaxing": "Li, Pd at 2.1 Å", "on_the_relaxed_bare_face": "each element's outermost atom lies at a depth of 0.0 Å for Li and 2.0 Å for Pd", "note": "The lattice lengths are the unstrained crystal's, and the bare levels the strained film's.", "bare_work_function_eV": 3.77}, "fit": "20 cells of LiPd(0001) on 3 of Ag₂SiS₃(001), with [10-10] along [110], in 130.7 Å² and 264 atoms; the film is strained by +1.5% and −2.4% in the plane and +0.3% along its normal", "values": {"electron_barrier_eV": -0.11, "hole_barrier_eV": 2.62, "work_of_separation_J_per_m2": 1.26, "shortest_distance_across_A": 2.21, "interface_dipole_eV": 0.26}, "standard_errors": {"electron_barrier_eV": 0.2, "hole_barrier_eV": 0.2, "interface_dipole_eV": 0.2}, "definitions": {"electron_barrier_eV": "The substrate's conduction edge less the Fermi level.", "hole_barrier_eV": "The Fermi level less the substrate's valence edge.", "work_of_separation_J_per_m2": "The energy to part the interface into two relaxed slabs, with the film still strained.", "shortest_distance_across_A": "The shortest distance between an atom of the substrate and one of the film.", "interface_dipole_eV": "How far joining raises the film's levels against the substrate's, from where a common vacuum level puts them.", "standard_errors": "Rough allowances for tied endings, a field in a slab, charge in r²SCAN's bands or a semimetal's gap on the k-mesh. They aren't statistical, and leave out the method's own error."}, "search": ["the learned potential PET-MAD, with D3's dispersion, relaxed 64 placings of 4 pairs of endings, and has a work of separation of 1.67 J/m² for this one", "Ag₂SiS₃ ends, before relaxing and in one cell of its face, in Ag, S₂ at 1.1 Å, Ag at 1.6 Å, Si₂S at 2.8 Å (the cut goes through a plane of Ag₂, and leaves it partly filled, with Ag)", "LiPd ends, before relaxing and in one cell of its face, in Li, Pd at 2.1 Å"], "other_endings": ["in the same DFT with Ag₂SiS₃ ending in Ag, S₂ at 1.2 Å, Ag at 1.7 Å, Si₂S at 2.8 Å (the cut goes through a plane of Ag₂, and leaves it partly filled, with Ag), which ranks 0.08 J/m² behind: electron barrier −0.03 eV, hole barrier 2.54 eV, dipole +0.19 eV and work of separation 1.19 J/m², with a bare ionisation energy of 6.12 eV for Ag₂SiS₃ and Li–S nearest across (its joined cell's furthest atom, of S, moved 1.92 Å; less sure, for charge in r²SCAN's own bands, a negative barrier and a rearranged joined cell)", "in the same DFT with LiPd ending in Pd, Li at 2.1 Å, which ranks 0.38 J/m² behind: electron barrier 1.49 eV, hole barrier 1.02 eV, dipole +0.12 eV and work of separation 0.88 J/m², with a bare work function of 5.23 eV for LiPd and Pd–S nearest across (its joined cell's furthest atom, of Ag, moved 2.12 Å; less sure, for a rearranged joined cell)"], "bonding": "shortest distance across 2.21 Å (Li–S, the film's atom first); contacts within 1.17 times their covalent radii and 0.7 Å of both atoms' shortest: Li–S 18.4 per nm² at 2.21–2.72 Å, Li–Ag 17.6 per nm² at 2.50–3.04 Å", "structure": {"cell_A": [[6.587, 6.612, 0.0], [-13.175, 6.612, 0.0], [0.0, 0.0, 46.08]], "symbols": "Ag S S Ag S Si Si S Ag S S Ag Ag S S Ag S Si Si S Ag S S Ag Ag S S Ag S Si Si S Ag S S Ag Ag S S Ag S Si Si S Ag S S Ag Ag S S Ag S Si Si S Ag S S Ag Ag S S Ag S Si Si S Ag S S Ag Ag S S Ag S Si Si S Ag S S Ag Ag S S Ag S Si Si S Ag S S Ag Ag S S Ag S Si Si S Ag S S Ag Ag S S Ag S Si Si S Ag S S Ag Ag S S Ag S Si Si S Ag S S Ag Ag S S Ag S Si Si S Ag S S Ag Pd Li Pd Li Pd Li Pd Li Pd Li Pd Li Pd Li Pd Li Pd Li Pd Li Pd Li Pd Li Pd Li Pd Li Pd Li Pd Li Pd Li Pd Li Pd Li Pd Li Pd Li Pd Li Pd Li Pd Li Pd Li Pd Li Pd Li Pd Li Pd Li Pd Li Pd Li Pd Li Pd Li Pd Li Pd Li Pd Li Pd Li Pd Li Pd Li Pd Li Pd Li Pd Li Pd Li Pd Li Pd Li Pd Li Pd Li Pd Li Pd Li Pd Li Pd Li Pd Li Pd Li Pd Li Pd Li Pd Li Pd Li Pd Li Pd Li Pd Li", "substrate_atoms": 144, "positions_from_the_learned_potential_A": [[-2.28, 9.83, 6.51], [-0.42, 8.3, 6.67], [-4.02, 11.46, 6.64], [-6.17, 10.53, 7.51], [-3.49, 7.8, 8.3], [-1.31, 7.68, 8.47], [-9.94, 5.64, 8.46], [-7.79, 5.54, 8.74], [-4.87, 9.19, 9.88], [-0.69, 8.62, 10.24], [-4.32, 11.61, 10.22], [-2.39, 10.14, 11.38], [-5.78, 6.83, 11.41], [-3.85, 8.29, 12.5], [-7.5, 5.32, 12.56], [-9.9, 5.88, 13.04], [-0.4, 8.79, 14.0], [-4.83, 8.89, 14.26], [-6.88, 4.33, 14.29], [-4.72, 11.05, 14.55], [-1.81, 7.34, 15.51], [-4.22, 7.91, 15.99], [-7.86, 4.94, 16.04], [-12.52, 6.39, 17.14], [-2.73, 9.69, 17.17], [-0.8, 8.24, 18.27], [-4.45, 11.21, 18.32], [-6.86, 4.04, 18.8], [-3.94, 7.74, 19.76], [-1.78, 7.64, 20.02], [-10.42, 5.59, 20.06], [-8.26, 5.48, 20.32], [-5.34, 9.19, 21.28], [-1.17, 8.62, 21.76], [-4.81, 11.59, 21.81], [-2.88, 10.14, 22.91], [-6.27, 6.83, 22.94], [-2.96, 8.4, 24.78], [-7.95, 5.3, 24.07], [-10.39, 6.12, 23.97], [0.16, 8.86, 25.11], [-4.47, 9.12, 25.95], [-7.02, 4.27, 25.58], [-4.76, 11.29, 26.02], [-1.44, 7.77, 27.2], [-4.19, 8.35, 27.92], [-7.98, 4.12, 27.48], [-0.6, 0.67, 27.29], [-8.87, 9.83, 6.51], [-7.01, 8.3, 6.67], [2.57, 4.85, 6.64], [0.42, 3.92, 7.51], [-10.08, 7.8, 8.3], [-7.9, 7.68, 8.47], [3.23, 5.64, 8.46], [5.39, 5.54, 8.74], [1.72, 2.58, 9.88], [-7.28, 8.62, 10.24], [2.27, 5.0, 10.22], [-8.98, 10.14, 11.38], [-12.37, 6.83, 11.41], [-10.44, 8.29, 12.5], [-7.5, 11.93, 12.56], [3.27, 5.88, 13.04], [-6.99, 8.79, 14.0], [1.76, 2.28, 14.26], [-6.88, 10.94, 14.29], [1.87, 4.44, 14.55], [-8.39, 7.34, 15.51], [-10.8, 7.91, 15.99], [-7.86, 11.55, 16.04], [0.66, 6.39, 17.14], [-9.32, 9.69, 17.17], [-7.39, 8.24, 18.27], [2.14, 4.6, 18.32], [-6.86, 10.65, 18.8], [-10.53, 7.74, 19.76], [-8.37, 7.64, 20.02], [2.76, 5.59, 20.06], [4.92, 5.48, 20.32], [1.24, 2.57, 21.28], [-7.75, 8.62, 21.76], [1.77, 4.98, 21.81], [-9.47, 10.14, 22.91], [-12.86, 6.83, 22.94], [-9.64, 8.37, 24.85], [-7.84, 11.83, 24.4], [2.98, 6.43, 23.74], [-6.4, 8.71, 25.13], [1.98, 2.61, 25.89], [-6.89, 10.72, 25.85], [1.72, 4.72, 25.61], [-8.67, 7.82, 27.28], [2.05, 2.27, 27.99], [-7.6, 10.56, 27.85], [0.76, 6.3, 27.47], [-2.28, 3.22, 6.51], [-0.42, 1.69, 6.67], [-4.02, 4.85, 6.64], [-6.17, 3.92, 7.51], [3.1, 7.8, 8.3], [-1.31, 1.07, 8.47], [-3.35, 5.64, 8.46], [-1.2, 5.54, 8.74], [-4.87, 2.58, 9.88], [-0.69, 2.01, 10.24], [-4.32, 5.0, 10.22], [-2.39, 3.53, 11.38], [0.81, 6.83, 11.41], [2.74, 8.29, 12.5], [-0.91, 5.32, 12.56], [-3.32, 5.88, 13.04], [-0.4, 2.18, 14.0], [1.76, 8.89, 14.26], [-0.29, 4.33, 14.29], [-4.72, 4.44, 14.55], [4.78, 7.34, 15.51], [2.37, 7.91, 15.99], [-1.28, 4.94, 16.04], [-5.93, 6.39, 17.14], [-2.73, 3.08, 17.17], [-0.8, 1.63, 18.27], [-4.45, 4.6, 18.32], [-0.27, 4.04, 18.8], [2.65, 7.74, 19.76], [-1.78, 1.03, 20.02], [-3.83, 5.59, 20.06], [-1.67, 5.48, 20.32], [1.24, 9.19, 21.28], [-1.17, 2.01, 21.76], [-4.81, 4.98, 21.81], [-2.88, 3.53, 22.91], [0.32, 6.83, 22.94], [-3.08, 1.94, 25.02], [-1.29, 5.22, 24.18], [-3.66, 6.28, 23.7], [0.07, 2.02, 25.14], [-4.61, 2.91, 26.0], [-0.42, 4.11, 25.67], [-4.98, 5.07, 25.7], [3.38, 6.9, 27.49], [-4.62, 2.96, 28.11], [-1.24, 4.05, 27.64], [-6.29, 6.73, 27.32], [2.79, 2.87, 39.57], [3.92, 4.02, 37.59], [2.77, 2.86, 35.5], [3.92, 3.98, 33.44], [2.75, 2.86, 31.38], [3.56, 3.77, 29.15], [-8.41, 7.5, 39.57], [-7.28, 8.64, 37.59], [-8.42, 7.48, 35.5], [-7.3, 8.68, 33.48], [-8.39, 7.5, 31.45], [-7.23, 8.66, 29.3], [-11.04, 6.83, 39.57], [-9.91, 7.98, 37.59], [-11.06, 6.82, 35.5], [-9.93, 7.98, 33.45], [-11.05, 6.79, 31.43], [-9.84, 7.75, 29.57], [6.08, 6.17, 39.57], [0.63, 0.71, 37.59], [6.07, 6.16, 35.5], [0.63, 0.7, 33.47], [6.09, 6.19, 31.45], [0.77, 0.91, 29.5], [-3.8, 6.17, 39.57], [-2.66, 7.32, 37.59], [-3.81, 6.16, 35.5], [-2.68, 7.29, 33.48], [-3.78, 6.11, 31.36], [-2.63, 7.36, 29.49], [-6.43, 5.51, 39.57], [-5.3, 6.66, 37.59], [-6.45, 5.5, 35.5], [-5.28, 6.64, 33.47], [-6.44, 5.51, 31.38], [-5.23, 6.88, 29.6], [-9.07, 4.85, 39.57], [-7.93, 6.0, 37.59], [-9.08, 4.84, 35.5], [-7.92, 6.0, 33.44], [-9.12, 4.86, 31.27], [-7.92, 5.99, 29.29], [-5.12, 10.8, 39.57], [-10.57, 5.34, 37.59], [-5.13, 10.79, 35.5], [-10.52, 5.35, 33.49], [-5.14, 10.83, 31.58], [-9.89, 5.51, 27.64], [-7.75, 10.14, 39.57], [-6.62, 11.29, 37.59], [-7.77, 10.13, 35.5], [-6.66, 11.28, 33.49], [-7.76, 10.16, 31.31], [-6.13, 11.57, 29.42], [-1.82, 4.19, 39.57], [-0.69, 5.34, 37.59], [-1.84, 4.18, 35.5], [-0.7, 5.33, 33.45], [-1.82, 4.15, 31.27], [-0.79, 5.64, 29.36], [-4.46, 3.53, 39.57], [-3.32, 4.68, 37.59], [-4.47, 3.52, 35.5], [-3.31, 4.63, 33.42], [-4.48, 3.49, 31.35], [-3.28, 4.53, 29.15], [-0.5, 9.48, 39.57], [-5.96, 4.02, 37.59], [-0.52, 9.47, 35.5], [-5.94, 4.0, 33.43], [-0.53, 9.49, 31.36], [-6.14, 4.22, 29.24], [-3.14, 8.82, 39.57], [-2.01, 9.97, 37.59], [-3.15, 8.81, 35.5], [-2.0, 10.0, 33.44], [-3.16, 8.79, 31.52], [-2.17, 9.81, 29.4], [-5.77, 8.16, 39.57], [-4.64, 9.31, 37.59], [-5.79, 8.14, 35.5], [-4.64, 9.31, 33.53], [-5.79, 8.17, 31.53], [-4.7, 9.53, 29.73], [0.15, 2.21, 39.57], [1.29, 3.35, 37.59], [0.14, 2.19, 35.5], [1.3, 3.34, 33.47], [0.13, 2.22, 31.42], [0.63, 3.59, 29.25], [-2.48, 1.54, 39.57], [-1.35, 2.69, 37.59], [-2.5, 1.53, 35.5], [-1.34, 2.71, 33.46], [-2.46, 1.5, 31.51], [-1.57, 2.25, 29.18], [1.47, 7.5, 39.57], [-3.98, 2.03, 37.59], [1.46, 7.48, 35.5], [-3.99, 2.04, 33.48], [1.42, 7.48, 31.54], [2.75, 8.21, 29.64], [-1.16, 6.83, 39.57], [-0.03, 7.98, 37.59], [-1.18, 6.82, 35.5], [-0.07, 7.99, 33.5], [-1.17, 6.84, 31.44], [0.22, 8.18, 29.26], [3.45, 5.51, 39.57], [4.58, 6.66, 37.59], [3.43, 5.5, 35.5], [4.57, 6.64, 33.51], [3.45, 5.49, 31.46], [4.82, 6.03, 29.34], [0.81, 4.85, 39.57], [1.95, 6.0, 37.59], [0.8, 4.84, 35.5], [1.96, 5.98, 33.5], [0.79, 4.83, 31.45], [1.98, 5.94, 29.67]], "relaxed_positions_A": [[-2.28, 9.83, 6.51], [-0.42, 8.3, 6.67], [-4.02, 11.46, 6.64], [-6.17, 10.53, 7.51], [-3.49, 7.8, 8.3], [-1.31, 7.68, 8.47], [-9.94, 5.64, 8.46], [-7.79, 5.54, 8.74], [-4.87, 9.19, 9.88], [-0.69, 8.62, 10.24], [-4.32, 11.61, 10.22], [-2.39, 10.14, 11.38], [-5.78, 6.83, 11.41], [-3.85, 8.29, 12.5], [-7.5, 5.32, 12.56], [-9.9, 5.88, 13.04], [-0.4, 8.79, 14.0], [-4.83, 8.89, 14.26], [-6.88, 4.33, 14.29], [-4.72, 11.05, 14.55], [-1.81, 7.34, 15.51], [-4.22, 7.91, 15.99], [-7.86, 4.94, 16.04], [-12.52, 6.39, 17.14], [-2.73, 9.69, 17.17], [-0.8, 8.24, 18.27], [-4.45, 11.21, 18.32], [-6.86, 4.04, 18.8], [-3.94, 7.74, 19.76], [-1.78, 7.64, 20.02], [-10.42, 5.59, 20.06], [-8.26, 5.48, 20.32], [-5.34, 9.19, 21.28], [-1.17, 8.62, 21.76], [-4.81, 11.59, 21.81], [-2.88, 10.14, 22.91], [-6.27, 6.83, 22.94], [-2.9, 8.43, 24.79], [-7.93, 5.28, 24.13], [-10.43, 6.1, 23.91], [0.26, 8.79, 25.11], [-4.43, 9.16, 25.95], [-6.96, 4.17, 25.59], [-4.77, 11.32, 26.11], [-1.49, 7.7, 27.34], [-4.27, 8.32, 27.91], [-8.02, 4.12, 27.43], [-0.9, 0.88, 27.44], [-8.87, 9.83, 6.51], [-7.01, 8.3, 6.67], [2.57, 4.85, 6.64], [0.42, 3.92, 7.51], [-10.08, 7.8, 8.3], [-7.9, 7.68, 8.47], [3.23, 5.64, 8.46], [5.39, 5.54, 8.74], [1.72, 2.58, 9.88], [-7.28, 8.62, 10.24], [2.27, 5.0, 10.22], [-8.98, 10.14, 11.38], [-12.37, 6.83, 11.41], [-10.44, 8.29, 12.5], [-7.5, 11.93, 12.56], [3.27, 5.88, 13.04], [-6.99, 8.79, 14.0], [1.76, 2.28, 14.26], [-6.88, 10.94, 14.29], [1.87, 4.44, 14.55], [-8.39, 7.34, 15.51], [-10.8, 7.91, 15.99], [-7.86, 11.55, 16.04], [0.66, 6.39, 17.14], [-9.32, 9.69, 17.17], [-7.39, 8.24, 18.27], [2.14, 4.6, 18.32], [-6.86, 10.65, 18.8], [-10.53, 7.74, 19.76], [-8.37, 7.64, 20.02], [2.76, 5.59, 20.06], [4.92, 5.48, 20.32], [1.24, 2.57, 21.28], [-7.75, 8.62, 21.76], [1.77, 4.98, 21.81], [-9.47, 10.14, 22.91], [-12.86, 6.83, 22.94], [-9.61, 8.3, 24.83], [-7.84, 11.83, 24.24], [2.95, 6.46, 23.89], [-6.32, 8.75, 25.02], [1.98, 2.54, 25.87], [-6.86, 10.75, 25.72], [1.72, 4.65, 25.54], [-8.62, 8.18, 27.44], [2.09, 2.18, 27.96], [-7.72, 10.62, 27.65], [0.88, 6.53, 27.6], [-2.28, 3.22, 6.51], [-0.42, 1.69, 6.67], [-4.02, 4.85, 6.64], [-6.17, 3.92, 7.51], [3.1, 7.8, 8.3], [-1.31, 1.07, 8.47], [-3.35, 5.64, 8.46], [-1.2, 5.54, 8.74], [-4.87, 2.58, 9.88], [-0.69, 2.01, 10.24], [-4.32, 5.0, 10.22], [-2.39, 3.53, 11.38], [0.81, 6.83, 11.41], [2.74, 8.29, 12.5], [-0.91, 5.32, 12.56], [-3.32, 5.88, 13.04], [-0.4, 2.18, 14.0], [1.76, 8.89, 14.26], [-0.29, 4.33, 14.29], [-4.72, 4.44, 14.55], [4.78, 7.34, 15.51], [2.37, 7.91, 15.99], [-1.28, 4.94, 16.04], [-5.93, 6.39, 17.14], [-2.73, 3.08, 17.17], [-0.8, 1.63, 18.27], [-4.45, 4.6, 18.32], [-0.27, 4.04, 18.8], [2.65, 7.74, 19.76], [-1.78, 1.03, 20.02], [-3.83, 5.59, 20.06], [-1.67, 5.48, 20.32], [1.24, 9.19, 21.28], [-1.17, 2.01, 21.76], [-4.81, 4.98, 21.81], [-2.88, 3.53, 22.91], [0.32, 6.83, 22.94], [-2.98, 1.99, 25.04], [-1.27, 5.21, 24.16], [-3.65, 6.24, 23.83], [0.07, 1.95, 25.14], [-4.53, 2.9, 26.04], [-0.4, 4.06, 25.65], [-4.97, 5.06, 25.74], [3.45, 5.97, 27.57], [-4.58, 2.94, 28.14], [-1.17, 4.06, 27.62], [-6.42, 6.82, 27.23], [2.78, 2.89, 39.69], [3.91, 4.04, 37.71], [2.76, 2.88, 35.62], [3.9, 3.99, 33.58], [2.72, 2.87, 31.48], [3.62, 3.78, 29.3], [-8.42, 7.52, 39.69], [-7.28, 8.67, 37.71], [-8.43, 7.51, 35.62], [-7.31, 8.68, 33.58], [-8.41, 7.51, 31.49], [-7.17, 8.75, 29.45], [-11.05, 6.86, 39.69], [-9.92, 8.01, 37.71], [-11.07, 6.85, 35.62], [-9.92, 8.0, 33.57], [-11.07, 6.83, 31.56], [-9.92, 7.63, 29.62], [6.07, 6.2, 39.69], [0.62, 0.73, 37.71], [6.06, 6.18, 35.62], [0.62, 0.73, 33.62], [6.08, 6.21, 31.61], [0.7, 0.9, 29.55], [-3.81, 6.2, 39.69], [-2.67, 7.34, 37.71], [-3.82, 6.18, 35.62], [-2.69, 7.31, 33.6], [-3.82, 6.14, 31.44], [-2.7, 7.38, 29.58], [-6.44, 5.53, 39.69], [-5.31, 6.68, 37.71], [-6.46, 5.52, 35.62], [-5.32, 6.67, 33.57], [-6.48, 5.53, 31.41], [-5.32, 6.88, 29.6], [-9.08, 4.87, 39.69], [-7.94, 6.02, 37.71], [-9.09, 4.86, 35.62], [-7.96, 6.01, 33.55], [-9.13, 4.87, 31.39], [-8.06, 5.96, 29.27], [-5.13, 10.82, 39.69], [-10.58, 5.36, 37.71], [-5.14, 10.81, 35.62], [-10.57, 5.35, 33.6], [-5.18, 10.86, 31.61], [-9.11, 5.94, 26.33], [-7.76, 10.16, 39.69], [-6.63, 11.31, 37.71], [-7.78, 10.15, 35.62], [-6.67, 11.29, 33.61], [-7.8, 10.19, 31.44], [-6.4, 11.55, 29.44], [-1.83, 4.21, 39.69], [-0.7, 5.36, 37.71], [-1.85, 4.2, 35.62], [-0.73, 5.36, 33.58], [-1.86, 4.2, 31.38], [-0.8, 5.66, 29.36], [-4.47, 3.55, 39.69], [-3.33, 4.7, 37.71], [-4.48, 3.54, 35.62], [-3.34, 4.64, 33.52], [-4.49, 3.5, 31.41], [-3.3, 4.56, 29.23], [-0.51, 9.5, 39.69], [-5.97, 4.04, 37.71], [-0.53, 9.49, 35.62], [-5.94, 4.02, 33.53], [-0.54, 9.51, 31.49], [-6.12, 4.19, 29.3], [-3.15, 8.84, 39.69], [-2.01, 9.99, 37.71], [-3.16, 8.83, 35.62], [-2.02, 10.01, 33.57], [-3.17, 8.82, 31.59], [-2.01, 9.82, 29.48], [-5.78, 8.18, 39.69], [-4.65, 9.33, 37.71], [-5.8, 8.17, 35.62], [-4.67, 9.33, 33.63], [-5.8, 8.21, 31.57], [-4.53, 9.68, 29.72], [0.14, 2.23, 39.69], [1.28, 3.38, 37.71], [0.13, 2.22, 35.62], [1.29, 3.35, 33.59], [0.09, 2.23, 31.52], [0.74, 3.58, 29.26], [-2.49, 1.57, 39.69], [-1.36, 2.72, 37.71], [-2.51, 1.56, 35.62], [-1.36, 2.72, 33.58], [-2.51, 1.55, 31.57], [-1.58, 2.5, 29.41], [1.46, 7.52, 39.69], [-3.99, 2.06, 37.71], [1.45, 7.51, 35.62], [-4.02, 2.05, 33.58], [1.43, 7.49, 31.6], [2.78, 7.93, 29.42], [-1.17, 6.86, 39.69], [-0.04, 8.01, 37.71], [-1.19, 6.85, 35.62], [-0.08, 7.99, 33.61], [-1.19, 6.86, 31.54], [0.21, 8.17, 29.47], [3.44, 5.53, 39.69], [4.57, 6.68, 37.71], [3.42, 5.52, 35.62], [4.55, 6.67, 33.63], [3.43, 5.5, 31.61], [4.73, 6.39, 29.68], [0.8, 4.87, 39.69], [1.94, 6.02, 37.71], [0.79, 4.86, 35.62], [1.92, 6.0, 33.62], [0.74, 4.84, 31.56], [1.93, 5.79, 29.8]], "largest_force_eV_per_A": 0.062}, "notes_on_the_results": {"warnings": ["Ag₂SiS₃'s bare levels, and so the dipole, are those of its partly filled plane, and may be far from a real surface's. So may the line-up, where the crystals hardly bond.", "The Fermi level has reached r²SCAN's own conduction band, whose carriers hold it back, so the barriers are less sure. The edges are read just behind the relaxed atoms.", "A negative barrier's size isn't reliable, since the edges were corrected after the charge had settled, and the k-mesh misses the band's extremum. It means that there is little or no barrier, and that the other is about the gap.", "The joined cell has rearranged, moving an atom of Ag in Ag₂SiS₃ by 2.0 Å and an atom of Li in LiPd by 3.5 Å, and another search could end elsewhere.", "The crystals have begun to react or mix, and the values include that. These atoms have lost at least half of their shortest bonds to their own crystal, and are bonded to the other: 1 Li of LiPd (from Li to S)."]}, "run_times": ["structure search with the learned potential PET-MAD and D3 (264 atoms): 1,065 s on 16 vCPUs (AMD EPYC).", "r²SCAN+rVV10 potentials and edges of a bulk crystal in our DFT code (24 atoms): 13 s on 16 vCPUs (AMD EPYC).", "HSE06 band edges of a bulk crystal in our DFT code (24 atoms): 30 s on 60 vCPUs (AMD EPYC).", "r²SCAN+rVV10 relaxation of a slab in our DFT code, 7 runs (120 to 264 atoms): 61 to 1,696 s each on 16 vCPUs (AMD EPYC, Intel Xeon).", "r²SCAN+rVV10 single point of a slab in our DFT code, 3 runs (264 atoms): 267 to 361 s each on 60 vCPUs (AMD EPYC).", "r²SCAN+rVV10 single point of a slab in our DFT code, 4 runs (120 to 144 atoms): 96 to 186 s each on 16 vCPUs (AMD EPYC)."]}